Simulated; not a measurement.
{"formula": "Ca6Ir7Al16", "space_group": "Fm-3m", "property": "orbital make-up of the electronic states", "method": {"name": "r²SCAN, with Löwdin's projections of the states", "program": "our DFT code", "known_error": "In our tests on 61 crystals, our DFT code and VASP agreed within 0.05 eV on a centre and 1 point on a share nine times in ten, but another choice of orbitals often changes a share by 10 to 60% of itself, and typically moves a centre by 0.1 eV, or by 0.3 for an early metal's d and 0.7 for a metal's p."}, "notes": ["Our DFT code projects the states on free atoms' orbitals, made orthogonal by Löwdin's method, and our own script averages over energy, so counts and shares are approximate.", "A shell's centre is the mean energy of the middle 80% of its filled states, over all its element's atoms, and its marks are the means around their 10% and 90% points. Its count includes its share of the bonds, so a formally empty shell has one too.", "Energies are from the Fermi level, and states are counted down to −12 eV, or −17 for Al 3p. A shell may have gaps between its marks, so its centre is a mean and needn't be a level. Weight in a distant band can pull a mark far out, and the centre too.", "Densities of states are of both spins, and are converged to about 5%, except beside narrow peaks and in dips. Those at the Fermi level are averaged over about 0.1 eV, so beside a steep edge they take in its tail.", "The rest of the states lies in shells that aren't named, such as most elements' outer s, or in no orbital, as between the atoms. Most metals' empty p shells aren't projected on, so their neighbours' counts and shares take in part of that weight.", "The empty d shell of Ca is projected on for the shares, and not for the counts.", "The d shell of Ca is wide enough to take in part of the neighbours' states, so its weight at the Fermi level can be too high.", "These states are calculated without spin–orbit coupling, which would split Ir 5d."], "structure": {"cell": {"a": 12.605}, "sites": [["Ca", "24e", 0.2928, 0, 0], ["Ir", "4a", 0, 0, 0], ["Ir", "24d", 0, 0.25, 0.25], ["Al", "32f", 0.1196, 0.1196, 0.1196], ["Al", "32f", 0.3265, 0.3265, 0.3265]], "relaxed_in": "r²SCAN", "starting_structure": "a guess, made by putting other elements into another crystal's structure, and relaxing or resizing it with learned potentials"}, "values": {"filled_shells": {"Ir 5d": {"electrons_per_atom": 8.3, "centre_eV": -2.98, "lower_mark_eV": -4.9, "upper_mark_eV": -1.4}, "Al 3p": {"electrons_per_atom": 2.3, "centre_eV": -3.64, "lower_mark_eV": -7.7, "upper_mark_eV": -0.6}}, "states_at_the_fermi_level_per_eV_per_atom": 0.27, "mean_states_per_eV_per_atom_in_ranges_from_the_fermi_level": {"−1.5 to 0 eV": 0.44, "−0.3 to 0 eV": 0.37, "0 to 0.3 eV": 0.34, "0 to 1.5 eV": 0.3}, "shares_at_the_fermi_level_percent": {"Al 3p": 42, "Ca 3d": 24, "Ir 5d": 20, "the rest": 15}, "states_at_the_fermi_level_per_eV_per_atom_of_its_element": {"Ca 3d": 0.31, "Ir 5d": 0.22, "Al 3p": 0.21}}, "ground_state": {"method": "r²SCAN", "program": "our DFT code", "energy_above_hull_meV_per_atom": 0, "magnetic_order": "none"}, "notes_on_the_results": {"notes": ["Within 1.5 eV of the Fermi level the density of states, per eV and atom and averaged over about 0.1 eV, is highest (0.58) at +1.35 eV. Within 1.5 eV of the Fermi level it is lowest (0.092) at +1.10 eV.", "The remaining notes are on the crystal's structure and ground state.", "Spin–orbit coupling takes the ground state's density of states at the Fermi level from 0.27 to 0.36 per eV per atom."]}, "run_times": {"this_property": ["Our DFT code, r²SCAN single point with density of states, 2 runs (29 atoms, 5×5×5 k-mesh, 9×9×9 k-mesh for the density of states): 26 to 33 s each on 16 vCPUs (AMD EPYC).", "Of these, the runs added for the analysis of the shells (methods run: r²SCAN) used 6.9 vCPU-minutes.", "Of these, the runs added for the analysis of the Fermi level (methods run: r²SCAN) used 8.8 vCPU-minutes.", "A calculation may also rest on runs that weren't added for it."]}}